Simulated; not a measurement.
{"formula": "RaNb2F11", "space_group": "Ibam", "property": "magnetic ground state among collinear orders", "method": {"name": "r²SCAN", "program": "dft", "known_error": "On oxides and halides that come out as metals without a U in our tests, it told rightly whether a magnet has a net moment or is an antiferromagnet in 25 of 44, and gave moments to 32 of 38 that have no magnetic order."}, "notes": ["The moments are spins alone, and a site's is that within a sphere whose radius is about 0.4 of its atom's shortest bond.", "The values with spin–orbit coupling rest on a further run, with no atom moved and the spins started along c. All the others leave it out.", "The polarisation is averaged over about 0.1 eV.", "Nearly all the compounds of Ra from which the hull is built are copies of like elements' compounds, so a missing competing phase is likelier than usual.", "Without a U, r²SCAN can turn an insulating oxide or halide with moments into a metal.", "r²SCAN can give a metal moments that are too large, or that the real one lacks, and can choose the wrong order."], "caution": "Some of these results are doubtful; see the notes after them.", "structure": {"cell": {"a": 7.699, "b": 10.184, "c": 12.564}, "sites": [["Ra", "4a", 0, 0, 0.25], ["Nb", "8j", 0.1279, 0.3214, 0], ["F", "4d", 0.5, 0, 0], ["F", "8j", 0.1388, 0.7159, 0], ["F", "16k", 0.0941, 0.1996, 0.1168], ["F", "16k", 0.2478, 0.0772, 0.3936]], "relaxed_in": "r²SCAN", "starting_structure": "a guess, made by putting other elements into another crystal's structure, with its cell estimated from like compounds, by learned potentials and a fit to DFT's volumes"}, "values": {"magnetic_order": "ferromagnetic", "kind_of_order_is_decided_in_this_method": false, "net_moment_μB_per_formula_unit": 1.0, "magnetisation_T": 0.047, "site_moments_μB": {"Nb": 0.24}, "spin_polarisation_at_fermi_level_percent": 100, "whole_band_gap_of_the_insulating_spin_eV": 5.59, "with_spin_orbit": {"sizes_of_spin_moments_μB": {"Nb": 0.24}, "net_spin_moment_μB_per_formula_unit": 1.0}, "without_it_on_the_same_k_points": {"sizes_of_spin_moments_μB": {"Nb": 0.24}, "net_spin_moment_μB_per_formula_unit": 1.0}, "list_of_orders": [{"order": "parallel spins", "energy_meV_per_magnetic_atom": 0}, {"order": "spins opposed in none of the Nb–Nb pairs at 4.12 Å, none at 4.14 Å and all at 6.58 Å", "energy_meV_per_magnetic_atom": 0.0}, {"order": "spins opposed in all of the Nb–Nb pairs at 4.12 Å, none at 4.14 Å and none at 6.58 Å", "energy_meV_per_magnetic_atom": 7.2}, {"order": "spins opposed in all of the Nb–Nb pairs at 4.12 Å, none at 4.14 Å and all at 6.58 Å", "energy_meV_per_magnetic_atom": 7.3}, {"order": "spins opposed in all of the Nb–Nb pairs at 4.12 Å, all at 4.14 Å and all at 6.58 Å", "energy_meV_per_magnetic_atom": 65}]}, "ground_state": {"method": "r²SCAN", "program": "dft", "energy_above_hull_meV_per_atom": 12}, "notes_on_the_results": {"notes": ["By their coarse meshes of k-points, the list's energies can be several meV off.", "The magnetic order is undecided, since the lowest states are too close to rank with confidence. One of them has opposed spins and no net moment, and the values are for another. The pairs that F bridges at over 140° are Nb–F–Nb at 4.12 Å (160°) and 4.14 Å (180°).", "This is the lowest state found from ten collinear starts. The list's distances and energies, per Nb, are from rougher runs with fewer k-points, on the structure relaxed from parallel spins. With the full k-points, and relaxed only where that promised a gain, the best other state lies within 0.1 meV per Nb of it. The list leaves out further states, from +26 up.", "It is a half-metal, with its gap in the minority spin."]}}